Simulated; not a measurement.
{"formula": "Li3Ra2TaN4", "space_group": "C2/c", "property": "effective masses", "method": {"name": "r²SCAN without spin–orbit coupling or phonons, as the bare bands' conductivity masses, averaged over each edge's carriers at 300 K", "program": "The DFT code and BoltzTraP2 26.3.1", "known_error": "In our tests against HSE06 with spin–orbit coupling, r²SCAN's mean masses were 8% off for the electrons of 12 semiconductors and 13% off for the holes of nine, which were mostly too light."}, "notes": ["A carrier's mass is the harmonic mean over directions.", "The distance to the next band is the least at one k-point, among the states within 0.1 eV of the edge.", "Spin–orbit coupling on its heavy atoms can change the masses markedly.", "Coordinates of k are in the reciprocal axes of the conventional cell.", "The remaining notes are on the crystal's structure and ground state.", "Nearly all the compounds of Ra from which the hull is built are copies of like elements' compounds, so a missing competing phase is likelier than usual.", "The gap in r²SCAN is typically 20 to 30% too narrow, by our tests."], "values": {"electron_mass_mₑ": 0.57, "electron_masses_by_direction_mₑ": {"at 9° from [10−1]": 0.36, "at 10° from [101]": 0.62, "along b": 1.2}, "electron_density_of_states_mass_mₑ": 0.57, "effective_density_of_conduction_states_at_300_K_per_cm3": 1.1e+19, "conduction_bottom_at": "Γ", "distance_to_the_next_conduction_band_eV": 0.15, "hole_mass_mₑ": 2.3, "hole_masses_by_direction_mₑ": {"along [101]": 0.92, "at 2° from [10−1]": 6.6, "along b": 11}, "hole_density_of_states_mass_mₑ": 8.6, "effective_density_of_valence_states_at_300_K_per_cm3": 6.4e+20, "valence_top_at": "zone-boundary point k = (0.5, 0.5, −0.5)", "distance_to_the_next_valence_band_eV": 0.01}, "structure": {"cell": {"a": 11.425, "b": 5.733, "c": 11.22, "beta": 117.93}, "sites": [["Li", "4e", 0, 0.0927, 0.25], ["Li", "8f", 0.1804, 0.2217, 0.5467], ["Ra", "8f", 0.1519, 0.2708, 0.1105], ["Ta", "4e", 0, 0.6171, 0.25], ["N", "8f", 0.0745, 0.1812, 0.6614], ["N", "8f", 0.1362, 0.4119, 0.3814]], "relaxed_in": "r²SCAN", "starting_structure": "a guess, made by putting other elements into another crystal's structure, with its cell estimated from like compounds, by learned potentials and a fit to DFT's volumes"}, "ground_state": {"method": "r²SCAN", "program": "dft", "energy_above_hull_meV_per_atom": 11, "magnetic_order": "none"}, "run_times": {"this_property": ["r²SCAN single point with band energies, 6 runs (20 atoms, 30 k-points): from 19 s (bands at 57 k-points) to 59 s (bands at 300 k-points) on 16 vCPUs, summing to 3.8 min.", "r²SCAN single point with band energies (20 atoms, 30 k-points, bands at 1 k-point): 25 s on 4 vCPUs (Intel Xeon).", "BoltzTraP2, band interpolation and Boltzmann transport (20 atoms, 9 bands, 640 irreducible k-points): 29 s on 4 vCPUs (Intel Xeon).", "Together these used 64 vCPU-minutes."]}}